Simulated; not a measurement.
{"formula": "Ra2MgF6", "space_group": "I4/mmm", "property": "Bader charges", "method": {"name": "r²SCAN, with Bader's analysis of the density", "program": "our DFT code", "known_error": "In our tests on over 100 crystals, our DFT code's and VASP's mean charges of an element differed by 0.01 e in the median, and by about 0.3 e at most, in perchlorates, where our DFT code's match a calculation with all the electrons."}, "notes": ["Sites are numbered by element in the order of the structure's list, and are given only where an element's atoms differ by 0.05 e or more.", "A Bader charge is not an oxidation state: in a salt it's usually smaller, and in an alloy it also counts how the atoms share the space.", "Our own script averages the atoms' charges, and gives any maximum of the density on a bond between two like atoms of a non-metal or metalloid to those atoms.", "The values leave out spin–orbit coupling.", "The remaining notes are on the crystal's structure and ground state.", "Nearly all the compounds of Ra from which the hull is built are copies of like elements' compounds, so a missing competing phase is likelier than usual.", "The gap of a halide in r²SCAN is typically 25 to 35% too narrow, by our tests."], "structure": {"cell": {"a": 4.111, "c": 16.788}, "sites": [["Ra", "4e", 0, 0, 0.3517], ["Mg", "2a", 0, 0, 0], ["F", "4c", 0, 0.5, 0], ["F", "4d", 0, 0.5, 0.25], ["F", "4e", 0, 0, 0.1145]], "relaxed_in": "r²SCAN", "starting_structure": "a guess, made by putting other elements into another crystal's structure, with its cell estimated from like compounds, by learned potentials and a fit to DFT's volumes"}, "values": {"mean_charges_e": {"Ra": 1.75, "Mg": 1.79, "F": -0.88}, "charges_of_unlike_sites_e": {"F1": -0.91, "F2": -0.85, "F3": -0.89}, "mean_basin_volumes_Å3": {"Ra": 26.0, "Mg": 4.5, "F": 14.2}}, "ground_state": {"method": "r²SCAN", "program": "our DFT code", "energy_above_hull_meV_per_atom": 0, "magnetic_order": "none"}, "run_times": {"this_property": ["Our DFT code, r²SCAN single point with Bader charges (9 atoms, 243 k-points): 22 s on 4 vCPUs (Intel Xeon)."]}}